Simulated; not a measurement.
{"formula": "CuTi2Te4", "space_group": "Fd-3m", "property": "magnetic ordering temperature, exchange couplings and magnons", "method": {"name": "r²SCAN linear response, with a classical Monte Carlo", "program": "The DFT code and UppASD 6.0.2"}, "notes": ["The spins are turned slightly, with all the electrons free to relax, and the energy is mapped on E = −Σ J e·e over pairs of unit vectors, so a positive J favours parallel spins.", "The Curie–Weiss temperature is much rougher than an ordering temperature, and can have the wrong sign where couplings compete.", "A coupling's neighbours are the number of such pairs that an atom of its first site has, on average.", "The values leave out spin–orbit coupling.", "The remaining notes are on the crystal's structure and ground state.", "r²SCAN+rVV10 can give a metal moments that are too large, or that the real one lacks, and can choose the wrong order."], "caution": "Some of these results are doubtful; see the notes after them.", "values": {"curie_temperature_K": 179, "mean_field_temperature_K": 219, "curie_weiss_temperature_K": 219, "model_keeps_the_order": true, "magnon_bandwidth_meV": 289, "spin_wave_stiffness_meV_Å2": 1370, "exchange_stiffness_pJ_per_m": 3.2, "mean_spins_with_what_they_induce_μB": {"Ti": 0.53}, "chief_couplings": [{"pair": "Ti–Ti", "distance_Å": 4.0, "neighbours": 6, "J_meV": 6.14}, {"pair": "Ti–Ti", "distance_Å": 6.92, "neighbours": 12, "J_meV": 0.39}, {"pair": "Ti–Ti", "distance_Å": 7.99, "neighbours": 6, "J_meV": 2.19}, {"pair": "Ti–Ti", "distance_Å": 7.99, "neighbours": 6, "J_meV": -0.49}, {"pair": "Ti–Ti", "distance_Å": 11.31, "neighbours": 6, "J_meV": -0.51}, {"pair": "Ti–Ti", "distance_Å": 11.99, "neighbours": 6, "J_meV": 0.99}, {"pair": "Ti–Ti", "distance_Å": 11.99, "neighbours": 12, "J_meV": -0.12}]}, "structure": {"origin_choice": 2, "cell": {"a": 11.306}, "sites": [["Cu", "8a", 0.125, 0.125, 0.125], ["Ti", "16d", 0.5, 0.5, 0.5], ["Te", "32e", 0.2532, 0.2532, 0.2532]], "relaxed_in": "r²SCAN+rVV10", "starting_structure": "a guess, made by putting other elements into another crystal's structure, and relaxing or resizing it with learned potentials"}, "ground_state": {"method": "r²SCAN+rVV10", "program": "dft", "energy_above_hull_meV_per_atom": 41, "magnetic_order": "ferromagnetic"}, "notes_on_the_results": {"notes": ["In this calculation it is a metal.", "All of one atom's couplings add up to: Ti +56.5 meV. The model fades them out between 12 and 24 Å, and each sum is of the faded ones, though the chief couplings are given whole.", "In the model this order is stable against every small turn, so no spiral, canting or other order lies lower.", "Moments this small change their size as they turn, which the model leaves out, so the temperatures may be wrong by a factor of two or more.", "The magnons are from linear spin-wave theory without anisotropy. The higher magnons would be broadened by the electrons' spin flips. The model holds these small moments at a fixed size, so its magnons may be far off.", "The response is on a k-mesh of 343 points, with a smearing of 0.1 eV.", "A metal's distant couplings converge slowly. In our test on 142 metals of up to 16 atoms, by the force theorem, a k-mesh 1.5 times as fine, with the couplings faded out by 36 Å, changed the mean-field temperature by a median 1%. It changed those stiffnesses and magnon speeds that we would give as values by a median 3%, and one in ten by over 14%, and it reversed the order's stability against small turns in 9 of the metals."]}, "run_times": {"this_property": ["r²SCAN single point (14 atoms, 4×4×4 k-mesh, spin-polarised, light settings): 22 s on 4 vCPUs (Intel Xeon).", "r²SCAN single point with exchange couplings (14 atoms, 7×7×7 k-mesh, spin-polarised): 7.4 min on 16 vCPUs (Intel Xeon).", "UppASD, classical Heisenberg Monte Carlo temperature scan with the model's ground state and spin waves (4 spins and 1,300 couplings per cell, supercells of some thousands of spins): 4.5 min on 2 vCPUs (AMD EPYC).", "Together these used 2.1 vCPU-hours."]}}